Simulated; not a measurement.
{"series": "Local modes of Si_Hf in monoclinic HfO₂, by charge", "what_changes": "the charge", "about": "These values are gathered from the members' own records, and the series may have further members that aren't given here. A pair of members is compared in the methods that have both. The methods disagree on it if two put it in opposite orders, each by more than any stated margin, and it's otherwise too close to tell if one is within that margin. Signs are counted likewise. A percentage is null where the mean size is within the margin. Agreement between methods doesn't show that they're right.", "quantities": [{"quantity": "the harmonic wavenumber of the highest local vibrational mode of the defect's light atoms and their neighbours, in cm⁻¹", "methods_and_checks": ["Plane-wave PAW DFT in VASP, by finite displacements, in cells of 64 to 224 sites. Each method relaxes the defect itself, on one fixed lattice. A mode counts as local only outside the host's phonon bands, so a defect with none may still vibrate faster than one whose mode lies in a gap between them. Another method's value is for the mode that is highest in r²SCAN, though it may not be that method's own highest. It's r²SCAN's value times their ratio, which may be from a smaller cell or fewer k-points. A small v is a vacancy. For modes of heavier atoms, r²SCAN passed a check against 45 measured lines in semiconductors, with none in an oxide. It found no mode for one. Its harmonic values of the rest were 2.0% off on average and 9% at worst, and its changes between defects in one host were 8% off, with the right sign in 269 of the 270 that were over 3%. HSE06 was about 2% off, and PBEsol and RPBE 3 to 4% too low."], "members": [{"member": "-1", "note": "In r²SCAN it lies 6% above the host's phonon bands. The light atom with the largest share is Si (15%), which is nearest to O at 1.67 Å and O at 1.67 Å.", "r²SCAN": 872.0, "HSE06": 876.0, "PBEsol": 824.0, "RPBE": 836.0}, {"member": "0", "note": "In r²SCAN it lies 15% above the host's phonon bands. The light atom with the largest share is Si (17%), which is nearest to O at 1.64 Å and O at 1.66 Å.", "r²SCAN": 941.0, "HSE06": 942.0, "PBEsol": 903.0, "RPBE": 913.0}, {"member": "+1", "note": "In r²SCAN no such mode was found."}], "agreement": {"margin": 10.0, "all methods": {"on_each_member's_sign": {"agree": 2, "disagree": 0}, "on_each_pair's_order": {"agree": 1, "disagree": 0}}, "HSE06 against r²SCAN": {"on_each_member's_sign": {"agree": 2, "disagree": 0}, "on_each_pair's_order": {"agree": 1, "disagree": 0}, "mean_difference": 2.5, "mean_absolute_difference_as_percent_of_the_mean_size": 0.3, "mean_absolute_difference_in_changes_between_members_as_percent_of_their_mean_size": 4.3}, "PBEsol against r²SCAN": {"on_each_member's_sign": {"agree": 2, "disagree": 0}, "on_each_pair's_order": {"agree": 1, "disagree": 0}, "mean_difference": -43.0, "mean_absolute_difference_as_percent_of_the_mean_size": 4.7, "mean_absolute_difference_in_changes_between_members_as_percent_of_their_mean_size": 14.5}, "RPBE against r²SCAN": {"on_each_member's_sign": {"agree": 2, "disagree": 0}, "on_each_pair's_order": {"agree": 1, "disagree": 0}, "mean_difference": -32.0, "mean_absolute_difference_as_percent_of_the_mean_size": 3.5, "mean_absolute_difference_in_changes_between_members_as_percent_of_their_mean_size": 11.6}}}]}